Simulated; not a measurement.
{"material": "Pnma SrZrO₃(010) on C2/m Ga₂O₃(100)", "family": "junctions of semiconductors and insulators", "design": {"substrate": "Ga2O3", "film": "SrZrO3", "fit": 1}, "method": "One abrupt interface between two stoichiometric slabs in vacuum, at 0 K, with the film strained to the substrate. Indices are on the axes of each space group's standard setting. Each crystal was relaxed beforehand in r²SCAN+rVV10 in VASP. The learned potential PET-MAD ranked its faces and endings, and with D3 chose the arrangement, and but for magnetic metals and some other magnets set the film's thinning and inner displacements and each slab's far face, which DFT holds as they are. r²SCAN+rVV10 in our DFT code (PAW, 480 eV, dipole correction) relaxed up to 6 Å on each side of the interface, and the same atoms of each slab alone, for up to three pairs of endings. The values are those of the pair with the highest work of separation less the cost of its two cuts, which is the potential's less what the bare slabs gain in DFT. Band edges are those of the unstrained bulk crystals in HSE06, plus any spin–orbit shift from r²SCAN in VASP, lined up by the atoms' potentials in each slab's middle, and followed to the interface along any field there.", "check_against_measurements": {"summary": "The valence offsets were compared with published measurements on 103 pairs, whatever face was measured, and the conduction offsets on 40, many of them derived from measured gaps. They were 0.91 and 0.93 eV off (root mean square). Half of the valence offsets were within 0.38 eV, but 19 missed by over 1 eV, and the worst by 3.9 eV. Sorted afterwards, those with a face that is said to be made neutral by a partly filled plane, or with a warning of a field, did no better than predicting no change, and those with a gap of over 6 eV were about 1.2 eV off. The work and the dipole are unchecked. About a fifth of the library was added after this comparison: most of its magnets, ordered alloys and semimetals, every crystal of over 24 atoms, and those with Pr, Nd or a noble gas.", "properties": {"valence offset": {"bar": "missed, with a mean error in a change of 0.92 eV, against a bar of 0.35 and 1.76 for predicting no change", "least_change_taken_as_resolved": "0.95 eV"}, "conduction offset": {"bar": "missed, with a mean error in a change of 0.70 eV, against a bar of 0.35 and 1.42 for predicting no change", "least_change_taken_as_resolved": "0.95 eV"}}}, "known_limit": "Our DFT code often warns that a k-mesh, which is shifted off Γ, lacks the crystal's symmetry. For 107 bulk crystals with that warning, the HSE06 gaps were within 0.1 eV of VASP's. Its effect on the slabs is untested.", "warnings": ["Nothing tests how far the two crystals would react in time, or whether this interface could be grown. Other faces, endings or oxygen contents can give very different values."], "substrate": {"formula": "Ga2O3", "space_group": "C2/m", "lattice_lengths_A": [12.235, 3.04, 5.807], "face": "(100)", "cells_in_the_ending": 1, "outer_planes_before_relaxing": "GaO₂, Ga at 1.0 Å, O₂ at 2.1 Å", "on_the_relaxed_bare_face": "each element's outermost atom lies at a depth of 0.0 Å for O and 0.3 Å for Ga", "hse06_gap_eV": 4.17, "r2scan_rvv10_gap_without_spin_orbit_coupling_eV": 2.97, "spin_orbit_coupling_included": true, "bare_ionisation_energy_eV": 8.14, "bare_electron_affinity_eV": 3.97}, "film": {"formula": "SrZrO3", "space_group": "Pnma", "lattice_lengths_A": [5.826, 8.203, 5.782], "face": "(010)", "cells_in_the_ending": 1, "outer_planes_before_relaxing": "O₂, Zr₂ at 0.3 Å, O₂ at 0.6 Å, Sr₂O₂ at 2.4 Å", "on_the_relaxed_bare_face": "each element's outermost atom lies at a depth of 0.0 Å for O, 0.2 Å for Zr and 2.0 Å for Sr", "note": "The lattice lengths are the unstrained crystal's, and the bare levels the strained film's.", "hse06_gap_eV": 5.3, "r2scan_rvv10_gap_without_spin_orbit_coupling_eV": 4.28, "spin_orbit_coupling_included": true, "bare_ionisation_energy_eV": 6.74, "bare_electron_affinity_eV": 1.44}, "fit": "1 cell of SrZrO₃(010) on 2 of Ga₂O₃(100), with [001] along [001], in 35.3 Å² and 130 atoms; the film is strained by +4.3% and +0.4% in the plane and −1.2% along its normal", "values": {"valence_offset_eV": -0.06, "conduction_offset_eV": 1.08, "work_of_separation_J_per_m2": 1.96, "shortest_distance_across_A": 1.99, "interface_dipole_eV": -1.45, "alignment": "between types I and II, as the two valence edges are nearly level"}, "standard_errors": {}, "definitions": {"valence_offset_eV": "The film's valence edge less the substrate's.", "conduction_offset_eV": "The film's conduction edge less the substrate's.", "work_of_separation_J_per_m2": "The energy to part the interface into two relaxed slabs, with the film still strained.", "shortest_distance_across_A": "The shortest distance between an atom of the substrate and one of the film.", "interface_dipole_eV": "How far joining raises the film's levels against the substrate's, from where a common vacuum level puts them."}, "search": ["the learned potential PET-MAD, with D3's dispersion, relaxed 32 placings of 2 pairs of endings, and has a work of separation of 1.95 J/m² for this one", "Ga₂O₃ ends, before relaxing and in one cell of its face, in GaO₂, Ga at 1.0 Å, O₂ at 2.1 Å", "SrZrO₃ ends, before relaxing and in one cell of its face, in O₂, Zr₂ at 0.3 Å, O₂ at 0.6 Å, Sr₂O₂ at 2.4 Å"], "other_endings": ["in the same DFT with SrZrO₃ ending in Sr₂O₂, O₂ at 1.7 Å, Zr₂ at 2.1 Å, O₂ at 2.4 Å, which ranks 1.01 J/m² behind: valence offset +0.69 eV, conduction offset +1.82 eV, dipole −1.99 eV and work of separation 0.95 J/m², with a bare ionisation energy of 5.46 eV for SrZrO₃ and O–Ga nearest across (its joined cell's furthest atom, of Sr, moved 0.32 Å)"], "bonding": "shortest distance across 1.99 Å (O–Ga, the film's atom first); contacts within 1.17 times their covalent radii and 0.7 Å of both atoms' shortest: O–Ga 5.7 per nm² at 1.99 Å, Zr–O 5.7 per nm² at 2.18–2.19 Å", "structure": {"cell_A": [[0.0, 5.807, 0.0], [-6.079, 0.0, 0.0], [0.0, 0.0, 56.0]], "symbols": "O O Ga Ga O O Ga Ga O O O O Ga Ga O O Ga Ga O O O O Ga Ga O O Ga Ga O O O O Ga Ga O O Ga Ga O O O O Ga Ga O O Ga Ga O O O O Ga Ga O O Ga Ga O O O O Ga Ga O O Ga Ga O O O O Ga Ga O O Ga Ga O O Sr Sr O O O O Zr Zr O O Sr Sr O O O O Zr Zr O O Sr Sr O O O O Zr Zr O O Sr Sr O O O O Zr Zr O O Sr Sr O O O O Zr Zr O O", "substrate_atoms": 80, "positions_from_the_learned_potential_A": [[-1.52, 1.22, 6.9], [-1.52, 4.52, 6.91], [-3.04, 5.78, 7.17], [-1.52, 2.87, 7.77], [-3.04, 2.85, 8.84], [-3.04, 5.8, 9.06], [-1.52, 5.77, 10.08], [-0.0, 2.96, 10.78], [-1.52, 4.15, 10.92], [-1.52, 1.57, 10.99], [-3.04, 2.75, 12.81], [-0.0, 0.14, 12.9], [-1.52, 1.35, 12.98], [-3.04, 4.34, 13.78], [-1.52, 4.3, 14.82], [-1.52, 1.48, 14.91], [-3.04, 1.44, 15.94], [-1.52, 4.43, 16.75], [-3.04, 5.64, 16.83], [-3.04, 3.03, 16.92], [-1.52, 4.21, 18.75], [-1.52, 1.6, 18.84], [-3.04, 2.81, 18.92], [-1.52, 5.8, 19.72], [-3.04, 5.76, 20.76], [-3.04, 2.94, 20.85], [-1.52, 2.9, 21.89], [-0.0, 0.08, 22.69], [-1.52, 1.29, 22.77], [-1.52, 4.49, 22.86], [-3.04, 5.66, 24.7], [-0.0, 3.05, 24.78], [-1.52, 4.26, 24.83], [-3.03, 1.44, 25.67], [-1.52, 1.42, 26.71], [-1.52, 4.38, 26.77], [-3.04, 4.46, 27.77], [-1.5, 1.41, 28.66], [-3.04, 2.9, 28.82], [-3.04, 0.23, 28.69], [-4.56, 1.22, 6.9], [-4.56, 4.52, 6.91], [-0.0, 5.78, 7.17], [-4.56, 2.87, 7.77], [-0.0, 2.85, 8.84], [-0.0, 5.8, 9.06], [-4.56, 5.77, 10.08], [-3.04, 2.96, 10.78], [-4.56, 4.15, 10.92], [-4.56, 1.57, 10.99], [-6.08, 2.75, 12.81], [-3.04, 0.14, 12.9], [-4.56, 1.35, 12.98], [-6.08, 4.34, 13.78], [-4.56, 4.3, 14.82], [-4.56, 1.48, 14.91], [-6.08, 1.44, 15.94], [-4.56, 4.43, 16.75], [-6.08, 5.64, 16.83], [-6.08, 3.03, 16.92], [-4.56, 4.21, 18.75], [-4.56, 1.6, 18.84], [-6.08, 2.81, 18.92], [-4.56, 5.8, 19.72], [-6.08, 5.76, 20.76], [-6.08, 2.94, 20.85], [-4.56, 2.9, 21.89], [-3.04, 0.08, 22.69], [-4.56, 1.29, 22.77], [-4.56, 4.49, 22.86], [-6.08, 5.66, 24.7], [-3.04, 3.05, 24.77], [-4.56, 4.25, 24.83], [-6.07, 1.44, 25.67], [-4.55, 1.43, 26.71], [-4.56, 4.37, 26.77], [-0.01, 4.25, 27.76], [-4.54, 1.48, 28.66], [-0.0, 2.66, 28.66], [-6.07, 5.8, 28.83], [-2.65, 0.12, 48.93], [-5.69, 2.8, 48.93], [-0.18, 0.45, 49.1], [-3.22, 2.47, 49.1], [-1.22, 4.11, 47.43], [-4.26, 4.61, 47.44], [-2.95, 2.92, 47.15], [-5.99, 5.8, 47.15], [-4.78, 1.7, 46.81], [-1.74, 1.21, 46.81], [-3.24, 0.05, 45.06], [-0.2, 2.87, 45.05], [-5.89, 5.37, 45.08], [-2.85, 3.36, 45.08], [-1.67, 1.26, 43.38], [-4.71, 1.65, 43.37], [-6.04, 0.01, 43.06], [-3.0, 2.91, 43.06], [-4.32, 4.56, 42.74], [-1.28, 4.17, 42.75], [-2.77, 5.77, 41.04], [-5.8, 2.95, 41.04], [-0.11, 0.46, 41.04], [-3.12, 2.47, 41.04], [-1.28, 4.17, 39.32], [-4.32, 4.56, 39.33], [-2.99, 2.91, 39.01], [-6.04, 0.01, 39.01], [-4.71, 1.65, 38.7], [-1.67, 1.26, 38.69], [-3.22, 0.05, 36.98], [-0.19, 2.87, 36.98], [-5.88, 5.36, 36.98], [-2.87, 3.35, 36.98], [-1.65, 1.27, 35.31], [-4.69, 1.64, 35.3], [-6.05, 5.81, 34.96], [-3.02, 2.92, 34.96], [-4.32, 4.55, 34.64], [-1.28, 4.17, 34.66], [-2.82, 5.79, 32.86], [-5.86, 2.93, 32.86], [-0.07, 0.47, 32.95], [-3.1, 2.44, 32.95], [-1.41, 4.31, 31.34], [-4.45, 4.41, 31.34], [-2.93, 2.96, 30.99], [-5.96, 5.76, 30.99], [-4.56, 1.5, 30.68], [-1.52, 1.42, 30.68]], "relaxed_positions_A": [[-1.52, 1.22, 6.9], [-1.52, 4.52, 6.91], [-3.04, 5.78, 7.17], [-1.52, 2.87, 7.77], [-3.04, 2.85, 8.84], [-3.04, 5.8, 9.06], [-1.52, 5.77, 10.08], [-0.0, 2.96, 10.78], [-1.52, 4.15, 10.92], [-1.52, 1.57, 10.99], [-3.04, 2.75, 12.81], [0.0, 0.14, 12.9], [-1.52, 1.35, 12.98], [-3.04, 4.34, 13.78], [-1.52, 4.3, 14.82], [-1.52, 1.48, 14.91], [-3.04, 1.44, 15.94], [-1.52, 4.43, 16.75], [-3.04, 5.64, 16.83], [-3.04, 3.03, 16.92], [-1.52, 4.21, 18.75], [-1.52, 1.6, 18.84], [-3.04, 2.81, 18.92], [-1.52, 5.8, 19.72], [-3.04, 5.76, 20.76], [-3.04, 2.94, 20.85], [-1.52, 2.9, 21.89], [0.0, 0.08, 22.69], [-1.52, 1.29, 22.77], [-1.52, 4.49, 22.86], [-3.04, 5.66, 24.69], [0.0, 3.05, 24.78], [-1.52, 4.25, 24.84], [-3.04, 1.44, 25.68], [-1.52, 1.42, 26.72], [-1.52, 4.38, 26.76], [-3.04, 4.46, 27.77], [-1.5, 1.42, 28.68], [-3.03, 2.89, 28.81], [-3.04, 0.23, 28.67], [-4.56, 1.22, 6.9], [-4.56, 4.52, 6.91], [-0.0, 5.78, 7.17], [-4.56, 2.87, 7.77], [-0.0, 2.85, 8.84], [-0.0, 5.8, 9.06], [-4.56, 5.77, 10.08], [-3.04, 2.96, 10.78], [-4.56, 4.15, 10.92], [-4.56, 1.57, 10.99], [-6.08, 2.75, 12.81], [-3.04, 0.14, 12.9], [-4.56, 1.35, 12.98], [-6.08, 4.34, 13.78], [-4.56, 4.3, 14.82], [-4.56, 1.48, 14.91], [-6.08, 1.44, 15.94], [-4.56, 4.43, 16.75], [-6.08, 5.64, 16.83], [-6.08, 3.03, 16.92], [-4.56, 4.21, 18.75], [-4.56, 1.6, 18.84], [-6.08, 2.81, 18.92], [-4.56, 5.8, 19.72], [-6.08, 5.76, 20.76], [-6.08, 2.94, 20.85], [-4.56, 2.9, 21.89], [-3.04, 0.08, 22.69], [-4.56, 1.29, 22.77], [-4.56, 4.49, 22.86], [-6.08, 5.67, 24.69], [-3.04, 3.04, 24.77], [-4.56, 4.25, 24.84], [-6.07, 1.44, 25.68], [-4.55, 1.43, 26.72], [-4.56, 4.37, 26.76], [-0.0, 4.26, 27.76], [-4.54, 1.47, 28.68], [-0.0, 2.66, 28.65], [-6.07, 5.81, 28.82], [-2.66, 0.11, 48.93], [-5.7, 2.8, 48.93], [-0.19, 0.45, 49.1], [-3.22, 2.47, 49.1], [-1.23, 4.11, 47.43], [-4.27, 4.61, 47.43], [-2.95, 2.92, 47.15], [-5.99, 5.8, 47.15], [-4.78, 1.7, 46.81], [-1.74, 1.21, 46.81], [-3.24, 0.04, 45.06], [-0.2, 2.87, 45.05], [-5.89, 5.36, 45.08], [-2.86, 3.36, 45.08], [-1.68, 1.26, 43.38], [-4.72, 1.65, 43.37], [-6.04, 0.0, 43.06], [-3.0, 2.91, 43.06], [-4.32, 4.56, 42.74], [-1.28, 4.16, 42.75], [-2.77, 5.77, 41.04], [-5.81, 2.95, 41.04], [-0.12, 0.45, 41.04], [-3.13, 2.47, 41.04], [-1.28, 4.17, 39.32], [-4.32, 4.56, 39.33], [-3.0, 2.91, 39.01], [-6.04, 0.01, 39.01], [-4.72, 1.65, 38.7], [-1.68, 1.26, 38.69], [-3.23, 0.05, 36.98], [-0.19, 2.87, 36.98], [-5.89, 5.36, 36.98], [-2.87, 3.35, 36.98], [-1.66, 1.28, 35.29], [-4.7, 1.63, 35.29], [-6.06, 5.8, 34.97], [-3.02, 2.91, 34.97], [-4.33, 4.54, 34.64], [-1.29, 4.18, 34.65], [-2.83, 5.79, 32.89], [-5.87, 2.93, 32.9], [-0.06, 0.47, 32.94], [-3.09, 2.44, 32.94], [-1.41, 4.31, 31.34], [-4.45, 4.4, 31.35], [-2.94, 2.97, 31.0], [-5.98, 5.75, 31.0], [-4.56, 1.49, 30.67], [-1.51, 1.42, 30.67]], "largest_force_eV_per_A": 0.047}, "run_times": ["structure search with the learned potential PET-MAD and D3 (130 atoms): 291 s on 16 vCPUs (AMD EPYC).", "r²SCAN+rVV10 potentials and edges of a bulk crystal in our DFT code, 2 runs (10 to 20 atoms): 6 to 7 s each on 16 vCPUs (AMD EPYC).", "HSE06 band edges of a bulk crystal in our DFT code (10 atoms): 10 s on 16 vCPUs (AMD EPYC).", "HSE06 band edges of a bulk crystal in our DFT code (20 atoms): 8 s on 60 vCPUs (AMD EPYC).", "r²SCAN+rVV10 relaxation of a slab in our DFT code, 5 runs (50 to 130 atoms): 41 to 985 s each on 16 vCPUs (AMD EPYC, Intel Xeon).", "r²SCAN+rVV10 single point of a slab in our DFT code, 5 runs (50 to 130 atoms): 23 to 132 s each on 16 vCPUs (AMD EPYC, Intel Xeon)."]}